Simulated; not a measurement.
{"formula": "La2Sc3Si4", "space_group": "Pnma", "property": "Bader charges", "method": {"name": "r²SCAN, with Bader's analysis of the density", "program": "our DFT code", "known_error": "In our tests on over 100 crystals, our DFT code's and VASP's mean charges of an element differed by 0.01 e in the median, and by about 0.3 e at most, in perchlorates, where our DFT code's match a calculation with all the electrons."}, "notes": ["Sites are numbered by element in the order of the structure's list, and are given only where an element's atoms differ by 0.05 e or more.", "A Bader charge is not an oxidation state: in a salt it's usually smaller, and in an alloy it also counts how the atoms share the space.", "Our own script averages the atoms' charges, and gives any maximum of the density on a bond between two like atoms of a non-metal or metalloid to those atoms.", "Electrons between the atoms, as in an electride, count as an atom's unless the density has a maximum there."], "structure": {"cell": {"a": 7.308, "b": 14.327, "c": 7.635}, "sites": [["La", "8d", 0.012, 0.098, 0.1716], ["Sc", "4c", 0.3413, 0.25, 0.9953], ["Sc", "8d", 0.1718, 0.1258, 0.6747], ["Si", "4c", 0.2099, 0.25, 0.3863], ["Si", "4c", 0.4681, 0.25, 0.6295], ["Si", "8d", 0.1491, 0.5398, 0.463]], "relaxed_in": "r²SCAN", "starting_structure": "a guess, made by putting other elements into another crystal's structure, and relaxing or resizing it with learned potentials"}, "values": {"mean_charges_e": {"La": 1.32, "Sc": 1.48, "Si": -1.77}, "charges_of_unlike_sites_e": {"Si1": -1.73, "Si2": -1.93, "Si3": -1.71}, "mean_basin_volumes_Å3": {"La": 23.2, "Sc": 12.4, "Si": 29.0}}, "ground_state": {"method": "r²SCAN", "program": "our DFT code", "energy_above_hull_meV_per_atom": 0, "magnetic_order": "none"}, "run_times": {"this_property": ["Our DFT code, r²SCAN single point with Bader charges (36 atoms, 120 k-points): 29 s on 16 vCPUs (AMD EPYC)."]}}